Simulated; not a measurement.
{"formula": "Gd3YAu4", "space_group": "Pmm2", "property": "magnetic ground state among collinear orders", "method": {"name": "r²SCAN", "program": "dft", "known_error": "On compounds whose moments are Gd's in our tests, it told rightly whether a magnet has a net moment or is an antiferromagnet in 74 of 88, and gave a net moment to 14 of the 68 antiferromagnets. Its competing phases and elements may have used any of our builds. Put on one zero, their energies agreed within 0.13 meV per atom in nine of ten, but about one magnetic run in fifty ended in another state."}, "notes": ["The moments are spins alone, and a site's is that within a sphere whose radius is about 0.4 of its atom's shortest bond.", "A label such as Gd1 counts that element's sites, in the structure's order.", "The values with spin–orbit coupling rest on a further run, with no atom moved and the spins started along c. All the others leave it out.", "r²SCAN can choose the wrong magnetic order in a metal."], "caution": "Some of these results are doubtful; see the notes after them.", "structure": {"cell": {"a": 3.782, "b": 4.652, "c": 11.057}, "sites": [["Gd", "1a", 0, 0, 0], ["Gd", "1b", 0, 0.5, 0.2775], ["Gd", "1c", 0.5, 0, 0.5027], ["Y", "1d", 0.5, 0.5, 0.7767], ["Au", "1a", 0, 0, 0.7275], ["Au", "1b", 0, 0.5, 0.5532], ["Au", "1c", 0.5, 0, 0.2265], ["Au", "1d", 0.5, 0.5, 0.0504]], "relaxed_in": "r²SCAN", "starting_structure": "a guess, made by putting other elements into another crystal's structure, and relaxing or resizing it with learned potentials"}, "values": {"magnetic_order": "antiferromagnetic", "kind_of_order_is_decided_in_this_method": false, "net_moment_μB_per_formula_unit": 0.0, "site_moments_μB": {"Gd1": [7.13, -7.13], "Gd2": [7.14, -7.14], "Gd3": [7.14, -7.14]}, "with_spin_orbit": {"sizes_of_spin_moments_μB": {"Gd": 7.1}}, "without_it_on_the_same_k_points": {"sizes_of_spin_moments_μB": {"Gd": 7.13}}, "list_of_orders": [{"order": "spins opposed in none of the Gd1–Gd1 pairs at 3.78 Å, all of the Gd1–Gd2 pairs at 3.85 Å and none of the Gd1–Gd3 pairs at 5.81 Å", "energy_meV_per_magnetic_atom": -16.7}, {"order": "the ground state's order (spins opposed in all of the Gd1–Gd1 pairs at 3.78 Å and half of the Gd1–Gd2 pairs at 3.85 Å)", "energy_meV_per_magnetic_atom": -15.8}, {"order": "spins opposed in none of the Gd1–Gd1 pairs at 3.78 Å, all of the Gd1–Gd2 pairs at 3.85 Å and all of the Gd1–Gd3 pairs at 5.81 Å", "energy_meV_per_magnetic_atom": -8.8}, {"order": "parallel spins", "energy_meV_per_magnetic_atom": 0}]}, "ground_state": {"method": "r²SCAN", "program": "dft", "energy_above_hull_meV_per_atom": 1}, "notes_on_the_results": {"notes": ["By their coarse meshes of k-points, the list's energies can be several meV off.", "The magnetic order is undecided, since the lowest states are too close to rank with confidence. One of them has a net moment of 7.3 μB per formula unit, and the values are for another. Spins are opposed in all of the Gd1–Gd1 pairs at 3.78 Å and in all of the Gd2–Gd2 pairs at 3.78 Å. The spins form (110) layers 1.5 Å apart, two up and two down.", "This is the lowest state found from 15 collinear starts. The list's distances and energies, per Gd, are from rougher runs with fewer k-points, on the structure relaxed from parallel spins. With the full k-points, and relaxed only where that promised a gain, this state lies 16.3 meV per Gd below parallel spins. Relaxing this order promised next to no gain, so its structure is the one to which the parallel start relaxed. The order that is lowest in the list ends 0.6 meV per Gd above this one. The list leaves out further states, from −7.8 up."]}}